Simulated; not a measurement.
{"reaction": "AlF3 + Al(CH3)2Cl → AlClF2 + Al(CH3)2F", "what": "Exchange of ligands in the gas: F on Al changes places with Cl on the Al of Al(CH3)2Cl.", "about": "One reaction of two uncharged molecules in the gas. The first is a precursor for atomic layer or chemical vapour deposition, a fragment of one or the product of its earlier exchanges, and the other a co-reactant, etchant, by-product or radical that it may meet. Such reactions run where doses overlap, and are only analogues of those on a surface. The reaction was listed by rule, so the same pair may react faster in another way, and its molecules may never have been made. Each is taken as a monomer, though some, such as BH3 and many of Al's, dimerise. Formulas show which atoms are joined, and no multiple bonds.", "method": {"program": "PySCF 2.15.1, in Gaussian basis sets with density fitting. Elements beyond Kr have scalar-relativistic core potentials, and lighter ones no relativity.", "search": "The learned potential OrbMol-v2 searched each molecule's shapes, conformers and spins. It sought the path from random guesses with the bonds half made, and by drawing the free molecules together, and followed each saddle down on both sides. Isomers of one complex are taken to interconvert freely.", "structures": "The lowest few forms of each molecule and the lowest path's saddles were relaxed in ωB97X-D3(BJ), in def2-TZVP with def2-SVP on C and H. So were that path's intermediates, and the reactants' complex and the deepest one where the potential binds them by over 34 kJ/mol, in one whole spin. That functional also gave the harmonic vibrations (by finite differences), the dipoles, the Mayer bond orders and the Hirshfeld charges, whose free atoms are spherical, spin-restricted Hartree–Fock ones.", "energies": "Single points on those structures in def2-TZVPD, with no counterpoise correction. ωB97M-V is the main method, and each molecule has the spin that is lowest in it. Open shells are unrestricted, and so is a singlet saddle, pair's complex or molecule with a partly filled d shell, where ωB97X-D3(BJ) finds that lower. Those states were tested for stability only in that functional, from which the others start. The d⁰ molecules of Cr, Ru and Os were tested too, unless a doubt says otherwise, but are taken as open shells only where all four functionals prefer that by 8 kJ/mol or more, since exact exchange favours it. Other singlet molecules are restricted and untested. r²SCAN has no exact exchange, and usually puts barriers too low. Spin–orbit coupling is left out, but for the levels of free O, OH and halogen atoms, which are from separate first-order PBE0 runs in our DFT code.", "CCSD(T)": "On restricted Hartree–Fock orbitals with a frozen core, in def2-TZVPP, plus MP2's change on going to def2-QZVPP. It isn't extrapolated to a complete basis. Transition metals' outer s and p shells, and the d shells of Ga to Br and In to I, are correlated in these valence bases with no counterpoise correction, which overbinds their saddles and complexes (by up to 26 kJ/mol, or 39%, in a few tests in MP2).", "thermal_terms": "Ideal gases at 1 bar, of rigid rotors with unscaled harmonic vibrations, each in one conformer. The entropy of modes under about 100 cm⁻¹ is damped by Grimme's formula. All the methods share these terms.", "rates": "Transition-state theory from the free reactants over each saddle, with Eckart's tunnelling. That is in series with their meeting, as hard spheres 5 Å across, and with the products' parting, by detailed balance with such a meeting (or for a single product, with its falling apart at kT/h). They're forward rates, in the limit of high pressure, with any complex in a steady state. An error of 10 kJ/mol changes one eightfold at 300 °C. The shared entropies' error can be tenfold too, and isn't in the spread."}, "known_errors": ["Against measurements on small molecules, ωB97M-V missed three of our five marks. Its reaction enthalpies are off by 7 kJ/mol on average (8%) in 27 cases with no transition metal, which passed, and by 20 (24%) in 14 with one, which missed. Its 16 rates of abstraction are off threefold on average, which passed. Its 12 other rates are off twentyfold, and their changes between like cases by 106%, which missed. The worst are its only two of transition metals: Ti(NMe2)4 with NH3 is ten million times too slow, for no known reason, and Fe(CO)4 with H2, which changes spin, 20,000 times too fast. Its 20 activation energies are off by 7 kJ/mol (42%), which missed. In that order CCSD(T), which lacks that Ti case, is off by 6%, 16%, elevenfold, eightfold and 21%. Four more cases have no calculated rate. Nearly all the rates are of silanes and germanes, and none is of Mo, W, Ru, Rh or Ir, nor of an exchange between centres, a silylation, an addition to an oxo or a transfer of O.", "In 47 random cases with a rate, most of them small, a separate search from other random starts gave one over ten times higher in 1 (2%), by 300,000 times, and over ten times lower in 2.", "DFT refines only the potential's lowest saddle for a stage, unless that fails. "], "molecules": {"AlF3": {"spin": "singlet", "reacting_bonds": ["Al–F 1.64 Å, order 1.15"], "charges_e": ["Al +0.86"], "dipole_D": 0.0, "symmetry_number": 6}, "Al(CH3)2Cl": {"spin": "singlet", "reacting_bonds": ["Al–Cl 2.11 Å, order 1.14"], "charges_e": ["Al +0.58"], "dipole_D": 2.18, "symmetry_number": 2}, "AlClF2": {"spin": "singlet", "reacting_bonds": ["Al–Cl 2.06 Å, order 1.27"], "charges_e": ["Al +0.75"], "dipole_D": 0.44, "symmetry_number": 2}, "Al(CH3)2F": {"spin": "singlet", "reacting_bonds": ["Al–F 1.67 Å, order 1.06"], "charges_e": ["Al +0.65"], "dipole_D": 1.97, "symmetry_number": 2}}, "reaction_enthalpy_at_298_K_kJ_mol": {"ωB97M-V": -0.8, "PW6B95-D3(BJ)": -0.5, "PBE0-D3(BJ)": 0.5, "r²SCAN-D4": -0.6, "CCSD(T)": 1.3, "range": "2.1 kJ/mol, of values near zero", "signs": "too near zero to tell"}, "of_which_zero_point_kJ_mol": -0.4, "reaction_entropy_at_298_K_J_mol_K": 12.6, "ωB97M-V_reaction_free_energy_at_1_bar_kJ_mol": {"100 °C": -5.5, "200 °C": -6.8, "300 °C": -8.1, "400 °C": -9.4}, "paths": [{"whole_spin": "singlet", "tries": 64, "path": "The lowest found. A lower one may exist.", "stages": [{"no_barrier": "On the potential the free reactants can fall together into an intermediate with both the old and the new bonds with no barrier. ωB97X-D3(BJ) single points at 23 places on that approach, from +1 to -201 kJ/mol over those molecules in their lowest spins, show none over 4 kJ/mol, though one between two of them wouldn't show, and that functional and basis tend to bind more than ωB97M-V does."}, {"no_barrier": "On the potential the free products can fall together into an intermediate with both the old and the new bonds with no barrier. ωB97X-D3(BJ) single points at 23 places on that approach, from +1 to -201 kJ/mol over those molecules in their lowest spins, show none over 4 kJ/mol, though one between two of them wouldn't show, and that functional and basis tend to bind more than ωB97M-V does."}], "lowest_complexes_found": [{"what": "the products' complex", "enthalpy_over_the_free_reactants_at_298_K_kJ_mol": {"ωB97M-V": -198.8, "PW6B95-D3(BJ)": -200.2, "PBE0-D3(BJ)": -195.0, "r²SCAN-D4": -204.8, "range": "9.8 kJ/mol, 5% of their mean size", "signs": "agree"}, "entropy_at_298_K_J_mol_K": -173.2, "parting": ["Al–F 1.78 Å, order 0.68", "Al–Cl 4.22 Å, order 0.00"], "forming": ["Al–Cl 2.07 Å, order 1.22", "Al–F 1.87 Å, order 0.51"], "other_bonds_between_the_two": ["F–Al 1.87 Å, order 0.50"], "charge_on_the_first_reactants_atoms_e": -0.05}, {"what": "an intermediate with both the old and the new bonds", "enthalpy_over_the_free_reactants_at_298_K_kJ_mol": {"ωB97M-V": -176.4, "PW6B95-D3(BJ)": -178.3, "PBE0-D3(BJ)": -175.9, "r²SCAN-D4": -181.6, "range": "5.7 kJ/mol, 3% of their mean size", "signs": "agree"}, "entropy_at_298_K_J_mol_K": -171.3, "parting": ["Al–F 1.78 Å, order 0.66", "Al–Cl 2.36 Å, order 0.54"], "forming": ["Al–Cl 2.22 Å, order 0.77", "Al–F 1.85 Å, order 0.52"], "charge_on_the_first_reactants_atoms_e": -0.15}, {"what": "the reactants' complex", "enthalpy_over_the_free_reactants_at_298_K_kJ_mol": {"ωB97M-V": -146.7, "PW6B95-D3(BJ)": -149.5, "PBE0-D3(BJ)": -149.9, "r²SCAN-D4": -157.1, "range": "10.4 kJ/mol, 7% of their mean size", "signs": "agree"}, "entropy_at_298_K_J_mol_K": -172.8, "parting": ["Al–F 1.79 Å, order 0.63", "Al–Cl 2.10 Å, order 1.20"], "forming": ["Al–Cl 3.97 Å, order 0.00", "Al–F 1.82 Å, order 0.57"], "other_bonds_between_the_two": ["Al–Al 2.65 Å, order 0.14", "Al–C 2.06 Å, order 0.68"], "charge_on_the_first_reactants_atoms_e": -0.14}]}], "rates": {"no_saddle": "The methods enter only by the reaction's free energy, so their agreement says nothing of the rate's error.", "°C": [100, 200, 300, 400], "log10_rate_constant_cm3_per_molecule_and_s": {"ωB97M-V": [-9.5, -9.5, -9.5, -9.4], "PW6B95-D3(BJ)": [-9.6, -9.5, -9.5, -9.4], "PBE0-D3(BJ)": [-9.6, -9.5, -9.5, -9.4], "r²SCAN-D4": [-9.5, -9.5, -9.5, -9.4], "CCSD(T)": [-9.6, -9.5, -9.5, -9.5], "range": [0.1, 0.0, 0.0, 0.1]}, "ωB97M-V_log10_chance_per_collision": [-0.1, -0.1, -0.1, -0.1], "ωB97M-V_limited_at_300_°C_by": "the reactants' meeting, so this is only a ceiling, and the need to line up can make the real rate far lower"}, "doubts": ["Some of these results are doubtful; see the notes after them."], "notes_on_the_results": {"doubts": ["At 100 °C and 1 bar a complex's free energy in ωB97M-V is 128 kJ/mol under both the free reactants' and the products'. So once collisions have cooled it the pair can be held there, and the products may come far more slowly than this rate, which counts only free reactants."]}, "run_times": ["search over shapes, conformers and spins, with the learned potential OrbMol-v2, 4 runs (4 to 10 atoms): 13 to 28 s each on 4 vCPUs (AMD EPYC).", "ωB97X-D3(BJ) relaxations and vibrations, and single points in four functionals, in PySCF, 4 runs (4 to 10 atoms): 55 to 141 s each on 4 vCPUs (AMD EPYC).", "search for a reaction's path, with the learned potential OrbMol-v2 (14 atoms): 237 s on 16 vCPUs (AMD EPYC).", "ωB97X-D3(BJ) single points along a path, in PySCF, 2 runs (14 atoms): 304 to 470 s each on 8 vCPUs (AMD EPYC, Intel Xeon).", "ωB97X-D3(BJ) relaxation of a complex, its vibrations, and single points in four functionals, in PySCF, 3 runs (14 atoms): 885 to 1,328 s each on 8 vCPUs (AMD EPYC, Intel Xeon).", "CCSD(T) in a triple-zeta basis, and MP2 in that and a quadruple-zeta one, in PySCF, 2 runs (4 atoms): 43 to 60 s each on 4 vCPUs (AMD EPYC).", "CCSD(T) in a triple-zeta basis, and MP2 in that and a quadruple-zeta one, in PySCF, 2 runs (10 atoms): 167 to 176 s each on 8 vCPUs (AMD EPYC)."]}